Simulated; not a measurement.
{"formula": "V15Ru", "space_group": "Pm-3m", "property": "orbital make-up of the electronic states", "method": {"name": "r²SCAN, with Löwdin's projections of the states", "program": "our DFT code", "known_error": "In our tests on 61 crystals, our DFT code and VASP agreed within 0.05 eV on a centre and 1 point on a share nine times in ten, but another choice of orbitals often changes a share by 10 to 60% of itself, and typically moves a centre by 0.1 eV, or by 0.3 for an early metal's d and 0.7 for a metal's p."}, "notes": ["Our DFT code projects the states on free atoms' orbitals, made orthogonal by Löwdin's method, and our own script averages over energy, so counts and shares are approximate.", "A shell's centre is the mean energy of the middle 80% of its filled states, over all its element's atoms, and its marks are the means around their 10% and 90% points. Its count includes its share of the bonds, so a formally empty shell has one too.", "Energies are from the Fermi level, and states are counted down to −12 eV, or −17 for V 3d. A shell may have gaps between its marks, so its centre is a mean and needn't be a level. Weight in a distant band can pull a mark far out, and the centre too.", "Densities of states are of both spins, and are converged to about 5%, except beside narrow peaks and in dips. Those at the Fermi level are averaged over about 0.1 eV, so beside a steep edge they take in its tail.", "The rest of the states lies in shells that aren't named, such as most elements' outer s, or in no orbital, as between the atoms. Most metals' empty p shells aren't projected on, so their neighbours' counts and shares take in part of that weight.", "The remaining notes are on the crystal's structure and ground state.", "r²SCAN can give a metal moments that are too large, or that the real one lacks, and can choose the wrong order."], "caution": "The crystal's structure or ground state is in some doubt; see the notes after the results.", "structure": {"cell": {"a": 5.967}, "sites": [["V", "1a", 0, 0, 0], ["V", "3c", 0, 0.5, 0.5], ["V", "3d", 0.5, 0, 0], ["V", "8g", 0.2498, 0.2498, 0.2498], ["Ru", "1b", 0.5, 0.5, 0.5]], "relaxed_in": "r²SCAN", "starting_structure": "a guess, made by putting other elements into another crystal's structure, and relaxing or resizing it with learned potentials"}, "values": {"filled_shells": {"V 3d": {"electrons_per_atom": 4.0, "centre_eV": -1.41, "lower_mark_eV": -3.1, "upper_mark_eV": -0.3}, "Ru 4d": {"electrons_per_atom": 7.3, "centre_eV": -3.08, "lower_mark_eV": -4.0, "upper_mark_eV": -1.3}}, "states_at_the_fermi_level_per_eV_per_atom": 1.41, "mean_states_per_eV_per_atom_in_ranges_from_the_fermi_level": {"−1.5 to 0 eV": 1.67, "−0.3 to 0 eV": 1.61, "0 to 0.3 eV": 1.13, "0 to 1.5 eV": 0.76}, "shares_at_the_fermi_level_percent": {"V 3d": 86, "Ru 4d": 1, "the rest": 13}, "states_at_the_fermi_level_per_eV_per_atom_of_its_element": {"V 3d": 1.29, "Ru 4d": 0.3}}, "ground_state": {"method": "r²SCAN", "program": "our DFT code", "energy_above_hull_meV_per_atom": 0, "magnetic_order": "ferromagnetic", "kind_of_order_is_decided_in_this_method": false}, "notes_on_the_results": {"notes": ["Within 1.5 eV of the Fermi level the density of states, per eV and atom and averaged over about 0.1 eV, is highest (1.88) at −1.25 eV. It stays above half of that from −1.58 to +0.28 eV, which reaches beyond those 1.5 eV. Within 1.5 eV of the Fermi level it is lowest (0.44) at +0.75 eV.", "The remaining notes are on the crystal's structure and ground state.", "The magnetic order is undecided, since the lowest states are too close to rank with confidence."]}, "run_times": {"this_property": ["Our DFT code, r²SCAN single point with density of states, 2 runs (16 atoms, 11×11×11 k-mesh for the density of states, spin-polarised): 49 s (6×6×6 k-mesh) and 67 s (9×9×9 k-mesh) on 16 vCPUs (AMD EPYC)."]}}